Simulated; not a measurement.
{"property": "nucleation of a metal on a surface: a small cluster, flat against heaped", "metal": "Zn", "atoms": 3, "substrate": "monolayer 1T-PtSe₂", "series": ["Zn clusters on monolayer 1T-PtSe₂, by the number of atoms", "Clusters of 3 atoms on monolayer 1T-PtSe₂, by the metal", "Clusters of 3 Zn atoms, by the substrate"], "slab": "It's one free-standing layer. Its cell has 48 atoms.", "method": "Plane-wave PAW DFT, with a dipole correction, a 2×2 k-mesh and 0.03 eV of Gaussian smearing, from which the energies are extrapolated to none. r²SCAN+rVV10 (cutoff 570 eV) chose the structures. PBEsol (420 eV) and rev-vdW-DF2 (420 eV) relaxed those again wherever they give a value, with no wider search. Each of these has its own lattice constant. In the DFT code each final energy had a search for lower electronic states with collinear spins, which doesn't try every magnetic order. There is no spin–orbit, zero-point or thermal term, and no vibrations were calculated. The free atom is in each method's lowest state, which needn't be the real atom's.", "search": "The learned potentials PET-MAD-S v1.6.0 and PET-OMat-S v1.0.0 (with D3) and a third one relaxed 370 random, grown and altered starts, and any that split or came within 4.3 Å of its periodic image was dropped. r²SCAN+rVV10 at 450 eV on a 1×1 k-mesh shifted off Γ began to relax 13 of their low structures, and went on with 7, of which 4 had the full settings. A potential also chose some of the relaxations' steps, but every structure here ends on DFT's own forces (at most 0.06 eV/Å, or 0.08 in the other relaxed methods).", "definitions": "A cluster is heaped if an atom sits on top of others, or stands over 1.2 Å above one and clearly further from the slab, so an upright one counts. Any other is called flat, and can be tilted, puckered or even three-dimensional. Either may be a saddle. One under which a bond of the slab has parted counts apart, as reacted. Reactions, alloying and defects weren't searched for. But for their difference, the energies are of the lower of flat and heaped, and a positive binding is a gain.", "known_errors": "This method missed our own marks against measurements. In r²SCAN+rVV10, dimers' binding on metals had a median error of 47% (0.09 eV; always guessing the measured median gives 34%), too strong in 6 of 14, with the right sign in 10 of 11 changes over 0.1 eV. Lone atoms' binding, nearly all on metals, had a median error of 26% (0.53 eV; always guessing the measured median gives 15%), too strong in 21 of 26, with the right sign in 48 of 62 changes over 0.1 eV. Whether the flat cluster of six is the lower gave the observed wetting in 50 of 59 pairs, and wrongly said 'wets' in 9 and 'does not wet' in 0, while guessing that metals alone are wetted gets 50. No nitride, silica or passivated face was among these. A search of twice the effort from another seed, on 25 random pairs of this sort, ended over 0.1 eV lower for 8 of 129 structures and as much higher for 1 (by at most 1.2 eV, or 11% of that one's binding against free atoms). It found 6 forms that the first hadn't, and missed 3. With a denser mesh (and a metal one layer thicker) or a wider sheet, the binding per atom of 12 clusters of four against free atoms moved by at most 0.09 eV (2%). Heaped less flat moved by at most 0.11 eV (10% of its mean size), but for one case whose new search missed the lowest heap, by 2.0 eV.", "energies_eV": {"heaped less flat, for the whole cluster (positive if flat is lower)": {"r²SCAN+rVV10": 0.0, "PBEsol": -0.02, "rev-vdW-DF2": 0.06}, "binding per atom, against lone adatoms": {"r²SCAN+rVV10": 0.23, "PBEsol": 0.18, "rev-vdW-DF2": 0.12}, "binding of the last atom, against a lone adatom": {"r²SCAN+rVV10": 0.43, "PBEsol": 0.31, "rev-vdW-DF2": 0.21}, "energy per atom over the bulk metal": {"r²SCAN+rVV10": 1.12, "PBEsol": 1.04, "rev-vdW-DF2": 0.79}, "binding per atom, against free atoms": {"r²SCAN+rVV10": 0.57, "PBEsol": 0.54, "rev-vdW-DF2": 0.31}}, "agreement_on_the_sign": {"heaped less flat, for the whole cluster (positive if flat is lower)": "too close to tell, as a value is within 0.05 eV of zero", "binding per atom, against lone adatoms": "all 3 methods agree"}, "structures_in_r²SCAN+rVV10": {"surface_cell_ang": [[14.74, 0.0], [7.37, 12.76]], "flat": {"shape": "planar", "raised_atoms": 0, "distances_between_neighbours_ang": [2.41, 2.41], "each_atom's_nearest_in_the_slab_ang": ["Se 2.54, Se 2.66", "Se 2.55, Se 2.66", "Se 2.88"], "heights_over_the_clean_slab's_highest_atom_but_H_ang": [1.81, 1.81, 2.55], "largest_move_of_a_slab_atom_but_H_ang": 0.11, "bader_charge_e": 0.89, "atoms'_Hirshfeld_moments_muB": [0.0, 0.0, 0.0], "moment_of_the_cell_muB": 0.0, "work_function_eV": 4.18, "binding_within_the_cluster_lifted_off_and_frozen_eV": -0.09, "binding_of_that_frozen_cluster_to_the_slab_eV": 1.8, "distance_to_its_periodic_image_ang": 10.1, "atoms_from_its_middle_ang": ["Zn -1.16 -1.98 -0.25", "Zn 1.13 2.00 -0.24", "Zn 0.03 -0.02 0.49"], "nearest_slab_atoms_ang": ["Se -0.75 -3.82 -1.96", "Se 2.93 2.57 -1.97", "Se -2.60 -0.65 -2.04", "Se -0.73 2.59 -2.05", "Se 1.17 -0.67 -2.07", "Pt -0.72 -1.71 -3.37", "Pt 1.13 1.49 -3.37"]}, "heaped": {"shape": "planar", "raised_atoms": 1, "distances_between_neighbours_ang": [2.46, 2.46], "each_atom's_nearest_in_the_slab_ang": ["Se 3.21", "Se 2.60, Se 2.67, Se 2.87", "Se 2.60, Se 2.67, Se 2.87"], "heights_over_the_clean_slab's_highest_atom_but_H_ang": [3.11, 1.73, 1.73], "largest_move_of_a_slab_atom_but_H_ang": 0.13, "bader_charge_e": 0.87, "atoms'_Hirshfeld_moments_muB": [0.0, 0.0, 0.0], "moment_of_the_cell_muB": 0.0, "highest_filled_and_lowest_empty_level_on_the_mesh_from_the_vacuum_eV": [-4.23, -4.05], "binding_within_the_cluster_lifted_off_and_frozen_eV": 0.07, "binding_of_that_frozen_cluster_to_the_slab_eV": 1.65, "distance_to_its_periodic_image_ang": 10.7, "atoms_from_its_middle_ang": ["Zn 0.06 0.03 0.92", "Zn 0.99 -1.77 -0.46", "Zn -1.04 1.74 -0.46"], "nearest_slab_atoms_ang": ["Se 2.77 -2.67 -2.13", "Se -0.93 3.73 -2.13", "Se -0.92 -2.67 -2.10", "Se -2.77 0.54 -2.10", "Se 0.99 0.57 -2.11"]}}, "lone_adatom": {"binding_against_the_free_atom_eV": {"r²SCAN+rVV10": 0.34, "PBEsol": 0.37, "rev-vdW-DF2": 0.19}, "in_r²SCAN+rVV10": {"each_atom's_nearest_in_the_slab_ang": ["Se 2.70, Se 2.70, Se 2.70"], "heights_over_the_clean_slab's_highest_atom_but_H_ang": [1.68], "largest_move_of_a_slab_atom_but_H_ang": 0.09, "bader_charge_e": 0.36, "atoms'_Hirshfeld_moments_muB": [0.0], "moment_of_the_cell_muB": 0.0, "highest_filled_and_lowest_empty_level_on_the_mesh_from_the_vacuum_eV": [-5.06, -4.25]}}, "free_atom's_unpaired_electrons": {"r²SCAN+rVV10": 0.0, "PBEsol": 0.0, "rev-vdW-DF2": 0.0, "HSE06+D3(BJ)": 0.0}, "bulk_metal_cohesive_energy_eV": {"r²SCAN+rVV10": 1.69, "PBEsol": 1.58, "rev-vdW-DF2": 1.1}, "clean_slab_in_r²SCAN+rVV10": {"band_edges_from_the_vacuum_on_a_3x3_mesh_through_Gamma_eV": [-5.95, -4.36]}, "other_runs": "Those of the lone adatom, the clean slab and the other references are in this pair's record of two atoms, and each smaller cluster's in its own.", "run_times": ["relaxations with a learned potential, and not DFT, 4 runs (51 atoms): 2 to 14 s each on one shared H100.", "search for a cluster's structures on the learned potential PET-MAD-S v1.6.0 (51 atoms): 208 s on 8 vCPUs (AMD EPYC).", "search for a cluster's structures on the learned potential PET-OMat-S v1.0.0 (51 atoms): 112 s on 8 vCPUs (Intel Xeon).", "r²SCAN+rVV10 points of a first look at a cluster, in the DFT code, 5 runs (51 atoms): 12 s each on one H100.", "r²SCAN+rVV10 points of a first look at a cluster (first steps chosen on PET-MAD-S v1.6.0, corrected to them), in the DFT code, 3 runs (51 atoms): 20 to 23 s each on one H100.", "r²SCAN+rVV10 points of a first look at a cluster (first steps chosen on PET-OMat-S v1.0.0, corrected to them), in the DFT code, 5 runs (51 atoms): 17 to 19 s each on one H100.", "r²SCAN+rVV10 points that relax a cluster (first steps chosen on PET-MAD-S v1.6.0, corrected to them), in the DFT code, 2 runs (51 atoms): 17 to 22 s each on one H100.", "r²SCAN+rVV10 points that relax a cluster (first steps chosen on PET-OMat-S v1.0.0, corrected to them), in the DFT code, 2 runs (51 atoms): 14 to 15 s each on one H100.", "r²SCAN+rVV10 points that relax a cluster, in the DFT code, 3 runs (51 atoms): 13 to 14 s each on one H100.", "r²SCAN+rVV10 points that relax a cluster, with the search for lower states (first steps chosen on PET-MAD-S v1.6.0, corrected to them), in the DFT code, 2 runs (51 atoms): 37 to 51 s each on one H100.", "r²SCAN+rVV10 points that relax a cluster, with the search for lower states (first steps chosen on PET-OMat-S v1.0.0, corrected to them), in the DFT code, 2 runs (51 atoms): 45 to 49 s each on one H100.", "PBEsol points that relax a cluster, with the search for lower states (first steps chosen on PET-MAD-S v1.6.0, corrected to them), in the DFT code (51 atoms): 22 s on one H100.", "rev-vdW-DF2 points that relax a cluster, with the search for lower states (first steps chosen on PET-MAD-S v1.6.0, corrected to them), in the DFT code (51 atoms): 44 s on one H100.", "r²SCAN+rVV10 single points of a cluster lifted off its slab, with the search for lower states, in the DFT code, 2 runs (3 atoms): 9 to 10 s each on one H100.", "PBEsol points that relax a cluster, with the search for lower states (first steps chosen on PET-OMat-S v1.0.0, corrected to them), in the DFT code (51 atoms): 30 s on one H100.", "rev-vdW-DF2 points that relax a cluster, with the search for lower states (first steps chosen on PET-OMat-S v1.0.0, corrected to them), in the DFT code (51 atoms): 26 s on one H100."]}